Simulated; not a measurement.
{"series": "Pairs of an interstitial H with a defect between the sites in monoclinic HfO2, at the charge +2", "what_changes": "the partner", "about": "These values are gathered from the members' own records, and the series may have further members that aren't given here. A pair of members is compared in the methods that have both. The methods disagree on it if two put it in opposite orders, each by more than any stated margin, and it's otherwise too close to tell if one is within that margin. Signs are counted likewise. A percentage is null where the mean size is within the margin. Agreement between methods doesn't show that they're right.", "quantities": [{"quantity": "the relaxation volume with the Fermi level tied to the conduction band's edge, in Å³", "methods_and_checks": ["Plane-wave PAW DFT, from supercells' stresses, with each method on its own lattice. Against measurements, and as a share of their mean size, HSE06 missed the volumes of 12 dopants in Si, Ge, GaAs and diamond by 20% on average, the pressure shifts of 16 levels in Si, Ge, GaAs and InP by 19%, and the traceless dipoles of 6 defects in Si and diamond by 26%, with every clear sign right. Most of those levels' shifts are largely the band's own. No other host was checked, and so no oxide or nitride."], "members": [{"member": "an interstitial H", "note": "In the search this pair lay above its separated parts at every Fermi level, so it isn't bound, and would last only while they can't move.", "HSE06": 2.0, "DD-r²SCAN": 2.1, "r²SCAN": 1.9}, {"member": "an interstitial N", "HSE06": 5.4, "DD-r²SCAN": 6.6, "r²SCAN": 6.6}, {"member": "an interstitial O", "note": "In the search this pair lay above its separated parts at every Fermi level, so it isn't bound, and would last only while they can't move. ", "HSE06": 8.9, "DD-r²SCAN": 10.7, "r²SCAN": 10.1}], "agreement": {"margin": 0.7, "all methods": {"on_each_member's_sign": {"agree": 3, "disagree": 0}, "on_each_pair's_order": {"agree": 3, "disagree": 0}}, "DD-r²SCAN against HSE06": {"on_each_member's_sign": {"agree": 3, "disagree": 0}, "on_each_pair's_order": {"agree": 3, "disagree": 0}, "mean_difference": 1.03, "mean_absolute_difference_as_percent_of_the_mean_size": 19.0, "mean_absolute_difference_in_changes_between_members_as_percent_of_their_mean_size": 24.6}, "r²SCAN against HSE06": {"on_each_member's_sign": {"agree": 3, "disagree": 0}, "on_each_pair's_order": {"agree": 3, "disagree": 0}, "mean_difference": 0.767, "mean_absolute_difference_as_percent_of_the_mean_size": 15.3, "mean_absolute_difference_in_changes_between_members_as_percent_of_their_mean_size": 18.8}}}]}